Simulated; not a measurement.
{"series": "The wires of Co (hcp) along [2-1-10]", "what_changes": "the diameter, and with it the cross-section's shape and any surplus element", "about": "These values are gathered from the members' own records, and the series may have further members that aren't given here. A pair of members is compared in the methods that have both. The methods disagree on it if two put it in opposite orders, each by more than any stated margin, and it's otherwise too close to tell if one is within that margin. Signs are counted likewise. A percentage is null where the mean size is within the margin. Agreement between methods doesn't show that they're right.", "quantities": [{"quantity": "the ballistic conductance per area along [2-1-10], in 1/(fΩ m²)", "methods_and_checks": ["Plane-wave DFT in VASP, for perfect, free-standing cuts through the crystal, relaxed in PBEsol in their shortest repeat, and scaled to each other method's lattice. Sizes are nominal. The ballistic conductance counts the open channels at 300 K, and isn't a resistivity. It hasn't been checked against measurements."], "members": [{"member": "0.46 nm, of Co4", "PBEsol": 2.01, "r²SCAN": 1.79, "RPBE": 1.91}, {"member": "0.61 nm, of Co7", "note": "In PBEsol a start from larger moments didn't settle or gave no result.", "PBEsol": 1.91, "r²SCAN": 1.39, "RPBE": 1.8}, {"member": "0.87 nm, of Co14", "PBEsol": 1.42, "r²SCAN": 1.4, "RPBE": 1.33}, {"member": "0.98 nm, of Co18", "note": "A start with moments didn't settle or gave no result, so a lower magnetic state may be missed. In PBEsol a start from larger moments didn't settle or gave no result.", "PBEsol": 1.46, "r²SCAN": 1.36, "RPBE": 1.4}, {"member": "1.27 nm, of Co30", "note": "In PBEsol a start from larger moments didn't settle or gave no result.", "PBEsol": 1.29, "r²SCAN": 1.19, "RPBE": 1.21}, {"member": "1.52 nm, of Co43", "note": "A start with moments didn't settle or gave no result, so a lower magnetic state may be missed.", "PBEsol": 1.22, "r²SCAN": 1.14, "RPBE": 1.16}], "agreement": {"margin": 0.03, "all methods": {"on_each_member's_sign": {"agree": 6, "disagree": 0}, "on_each_pair's_order": {"agree": 12, "disagree": 1, "too_close_to_tell": 2}}, "r²SCAN against PBEsol": {"on_each_member's_sign": {"agree": 6, "disagree": 0}, "on_each_pair's_order": {"agree": 12, "disagree": 1, "too_close_to_tell": 2}, "mean_difference": -0.173, "mean_absolute_difference_as_percent_of_the_mean_size": 11.2, "mean_absolute_difference_in_changes_between_members_as_percent_of_their_mean_size": 49.9}, "RPBE against PBEsol": {"on_each_member's_sign": {"agree": 6, "disagree": 0}, "on_each_pair's_order": {"agree": 15, "disagree": 0}, "mean_difference": -0.0833, "mean_absolute_difference_as_percent_of_the_mean_size": 5.4, "mean_absolute_difference_in_changes_between_members_as_percent_of_their_mean_size": 6.5}}}, {"quantity": "the excess energy over the bulk and any surplus element, for the nominal surface, in J/m²", "methods_and_checks": ["Plane-wave DFT in VASP, for perfect, free-standing cuts through the crystal, relaxed in PBEsol in their shortest repeat, and scaled to each other method's lattice. Sizes are nominal. The ballistic conductance counts the open channels at 300 K, and isn't a resistivity. It hasn't been checked against measurements."], "members": [{"member": "0.46 nm, of Co4", "PBEsol": 3.01, "r²SCAN": 2.7, "RPBE": 2.24}, {"member": "0.61 nm, of Co7", "note": "In PBEsol a start from larger moments didn't settle or gave no result.", "PBEsol": 3.08, "r²SCAN": 2.71, "RPBE": 2.3}, {"member": "0.87 nm, of Co14", "PBEsol": 2.96, "r²SCAN": 2.65, "RPBE": 2.21}, {"member": "0.98 nm, of Co18", "note": "A start with moments didn't settle or gave no result, so a lower magnetic state may be missed. In PBEsol a start from larger moments didn't settle or gave no result.", "PBEsol": 2.95, "r²SCAN": 2.64, "RPBE": 2.21}, {"member": "1.27 nm, of Co30", "note": "In PBEsol a start from larger moments didn't settle or gave no result.", "PBEsol": 2.92, "r²SCAN": 2.59, "RPBE": 2.18}, {"member": "1.52 nm, of Co43", "note": "A start with moments didn't settle or gave no result, so a lower magnetic state may be missed.", "PBEsol": 2.88, "r²SCAN": 2.56, "RPBE": 2.16}], "agreement": {"margin": 0.03, "all methods": {"on_each_member's_sign": {"agree": 6, "disagree": 0}, "on_each_pair's_order": {"agree": 8, "disagree": 0, "too_close_to_tell": 7}}, "r²SCAN against PBEsol": {"on_each_member's_sign": {"agree": 6, "disagree": 0}, "on_each_pair's_order": {"agree": 11, "disagree": 0, "too_close_to_tell": 4}, "mean_difference": -0.325, "mean_absolute_difference_as_percent_of_the_mean_size": 11.0, "mean_absolute_difference_in_changes_between_members_as_percent_of_their_mean_size": 28.9}, "RPBE against PBEsol": {"on_each_member's_sign": {"agree": 6, "disagree": 0}, "on_each_pair's_order": {"agree": 9, "disagree": 0, "too_close_to_tell": 6}, "mean_difference": -0.75, "mean_absolute_difference_as_percent_of_the_mean_size": 25.3, "mean_absolute_difference_in_changes_between_members_as_percent_of_their_mean_size": 31.3}}}]}